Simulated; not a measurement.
{"formula": "CaAlCmO4", "space_group": "I4mm", "property": "orbital make-up of the electronic states", "method": {"name": "r²SCAN, with Löwdin's projections of the states", "program": "our DFT code", "known_error": "In our tests on 61 crystals, our DFT code and VASP agreed within 0.05 eV on a centre and 1 point on a share nine times in ten, but another choice of orbitals often changes a share by 10 to 60% of itself, and typically moves a centre by 0.1 eV, or by 0.3 for an early metal's d and 0.7 for a metal's p."}, "notes": ["Our DFT code projects the states on free atoms' orbitals, made orthogonal by Löwdin's method, and our own script averages over energy, so counts and shares are approximate.", "A shell's centre is the mean energy of the middle 80% of its filled states, over all its element's atoms, and its marks are the means around their 10% and 90% points. Its count includes its share of the bonds, so a formally empty shell has one too.", "What a shell has below the lowest energy that is counted, as in the 2s bands of N, O and F, is left out, so its count can be short.", "Energies are from the valence-band top, and states are counted down to −12 eV. A shell may have gaps between its marks, so its centre is a mean and needn't be a level. Weight in a distant band can pull a mark far out, and the centre too.", "In reality the 5f states of Cm are much changed by spin–orbit coupling and by correlation, which are left out, so their figures are only a rough guide.", "The shares of the highest filled and the lowest empty state are means over any states that are degenerate with them. Those within 0.3 eV can differ, since a flatter band nearby can outweigh that state.", "The rest of the states lies in shells that aren't named, such as most elements' outer s, or in no orbital, as between the atoms. Most metals' empty p shells aren't projected on, so their neighbours' counts and shares take in part of that weight.", "The empty d shell of Ca is projected on for the shares, and not for the counts.", "The d shells of Ca and Cm are wide enough to take in part of the neighbours' states, so their weight in the filled states can be too high.", "The remaining notes are on the crystal's structure and ground state.", "Nearly all the compounds of Cm from which the hull is built are copies of like elements' compounds, so a missing competing phase is likelier than usual.", "The gap in r²SCAN is typically 20 to 30% too narrow, by our tests.", "With spin–orbit coupling a gap in r²SCAN is usually too narrow, so it needn't be nearer the real one than the gap without.", "r²SCAN can choose the wrong magnetic order, or give one to a crystal that really has none."], "values": {"filled_shells": {"Al 3p": {"electrons_per_atom": 0.7, "centre_eV": -4.39, "lower_mark_eV": -6.0, "upper_mark_eV": -2.5}, "Cm 6d": {"electrons_per_atom": 1.2, "centre_eV": -2.97, "lower_mark_eV": -5.0, "upper_mark_eV": -1.2}, "Cm 5f": {"electrons_per_atom": 7.1, "centre_eV": -0.95, "lower_mark_eV": -2.2, "upper_mark_eV": -0.3}, "O 2p": {"electrons_per_atom": 5.1, "centre_eV": -2.61, "lower_mark_eV": -5.0, "upper_mark_eV": -0.9}}, "shares_within_0.3_eV_of_the_valence_band_top_percent": {"Cm 5f": 52, "O 2p": 44, "Cm 6d": 2, "Ca 3d": 1, "the rest": 1}, "shares_within_0.3_eV_of_the_conduction_band_bottom_percent": {"Cm 6d": 40, "Cm 5f": 37, "Ca 3d": 16, "O 2p": 4, "the rest": 3}, "shares_of_the_highest_filled_state_percent": {"O 2p": 51, "Cm 5f": 46, "Cm 6d": 2, "the rest": 1}, "shares_of_the_lowest_empty_state_percent": {"Cm 6d": 48, "Ca 3d": 23, "Cm 5f": 22, "O 2p": 3, "the rest": 4}}, "structure": {"cell": {"a": 3.673, "c": 12.073}, "sites": [["Ca", "2a", 0, 0, 0], ["Al", "2a", 0, 0, 0.3659], ["Cm", "2a", 0, 0, 0.715], ["O", "2a", 0, 0, 0.1898], ["O", "2a", 0, 0, 0.5235], ["O", "4b", 0, 0.5, 0.3548]], "relaxed_in": "r²SCAN", "starting_structure": "a guess, made by putting other elements into another crystal's structure, with its cell estimated from like compounds, by learned potentials and a fit to DFT's volumes"}, "ground_state": {"method": "r²SCAN", "program": "our DFT code", "energy_above_hull_meV_per_atom": 0, "magnetic_order": "antiferromagnetic"}, "run_times": {"this_property": ["Our DFT code, r²SCAN single point with density of states, 2 runs (14 atoms, 180 k-points, 1,584-point k-mesh for the density of states, spin-polarised): 39 to 43 s each on 16 vCPUs (Intel Xeon).", "Of these, the runs added for the analysis of the shells (methods run: r²SCAN) used 11 vCPU-minutes.", "Of these, the runs added for the analysis of the band edges (methods run: r²SCAN) used 10 vCPU-minutes.", "A calculation may also rest on runs that weren't added for it."]}}